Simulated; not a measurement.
{"material": "Im-3m Ra(110) on F-43m AgI(110)", "family": "metals on semiconductors and insulators", "design": {"substrate": "AgI", "film": "Ra", "fit": 1}, "method": "One abrupt interface between two stoichiometric slabs in vacuum, at 0 K, with the film strained to the substrate. Indices are on the axes of each space group's standard setting. Each crystal was relaxed beforehand in r²SCAN+rVV10 in VASP. The learned potential PET-MAD ranked its faces and endings, and with D3 chose the arrangement, and but for magnetic metals and some other magnets set the film's thinning and inner displacements and each slab's far face, which DFT holds as they are. r²SCAN+rVV10 in our DFT code (PAW, 480 eV, dipole correction) relaxed up to 6 Å on each side of the interface, and the same atoms of each slab alone, for up to three pairs of endings. The values are those of the pair with the highest work of separation less the cost of its two cuts, which is the potential's less what the bare slabs gain in DFT. Band edges are those of the unstrained bulk crystals in HSE06, plus any spin–orbit shift from r²SCAN in VASP, lined up by the atoms' potentials in each slab's middle, and followed to the interface along any field there.", "check_against_measurements": {"summary": "The barriers were compared with published measurements on 249 pairs, whatever face was measured and with a pair's two barriers related by its measured gap, and were 0.45 eV off for electrons and 0.53 for holes (root mean square), with the largest misses on wide gaps. Their differences between two substrates under one metal beat predicting none, though for electrons only narrowly without the gaps of over 5 eV, but those between two metals on one substrate didn't: they were 0.44 eV off against 0.38, though 70% of those measured at 0.2 eV or more had the right sign. The works were compared with those of 62 pairs, mostly from liquid drops on ceramics or glass and then raised by 28% (the median by which the solid metals' calculated surface energies exceed their liquids' measured surface tensions), and were 0.76 J/m² too high on average, most of all on nitrides, SiC and diamond, and their differences were worse than predicting none (1.04 against 0.54 J/m²). The dipole is unchecked. Where two metals' barriers were calculated to differ by 0.65 eV or more, the measured difference was typically a third of that, so a ranking of metals is the calculation's, and may not hold in real contacts. The 25 electron barriers that were calculated at 0.6 eV or less, with 1.5 eV or more for holes, were 0.5 eV too low on average. About a fifth of the library was added after this comparison: most of its magnets, ordered alloys and semimetals, every crystal of over 24 atoms, and those with Pr, Nd or a noble gas. Eleven electron barriers with those metals, seven of them Cr's, were then 0.77 eV off, or 0.43 without Cr on BN, which was 2.2 eV too low. Three more were stopped unfinished.", "properties": {"electron barrier": {"bar": "missed, with an error in a change of substrate of 0.63 eV, against a bar of 0.40 and 1.31 for predicting no change", "least_change_taken_as_resolved": "0.65 eV"}, "hole barrier": {"bar": "missed, with an error in a change of substrate of 0.80 eV, against a bar of 0.40 and 1.71 for predicting no change", "least_change_taken_as_resolved": "0.8 eV"}}, "failed": {"a barrier's change between two metals on one substrate": "an error of 0.44 eV, against a bar of 0.40 and 0.38 for predicting no change", "work of separation": "an error in a change of 1.04 J/m², against a bar of 0.45 and 0.54 for predicting no change"}}, "known_limit": "Against measurements of liquid metals on crystals with a gap, this method's works of separation did worse than predicting no change. They are those of ideal, clean faces, and can be many times the measured ones, above all on diamond, SiC and nitrides. Our DFT code often warns that a k-mesh, which is shifted off Γ, lacks the crystal's symmetry. For 107 bulk crystals with that warning, the HSE06 gaps were within 0.1 eV of VASP's. Its effect on the slabs is untested.", "warnings": ["Nothing tests how far the two crystals would react in time, or whether this interface could be grown. Other faces, endings or oxygen contents can give very different values."], "caution": "Some of these results are doubtful; see the notes after them.", "substrate": {"formula": "AgI", "space_group": "F-43m", "lattice_lengths_A": [6.512, 6.512, 6.512], "face": "(110)", "cells_in_the_ending": 1, "outer_planes_before_relaxing": "AgI, AgI at 2.3 Å", "on_the_relaxed_bare_face": "each element's outermost atom lies at a depth of 0.0 Å for I and 1.3 Å for Ag", "hse06_gap_eV": 2.28, "r2scan_rvv10_gap_without_spin_orbit_coupling_eV": 1.75, "spin_orbit_coupling_included": true, "bare_ionisation_energy_eV": 6.2, "bare_electron_affinity_eV": 3.92}, "film": {"formula": "Ra", "space_group": "Im-3m", "lattice_lengths_A": [5.197, 5.197, 5.197], "face": "(110)", "cells_in_the_ending": 1, "outer_planes_before_relaxing": "Ra, Ra at 3.7 Å", "note": "The lattice lengths are the unstrained crystal's, and the bare levels the strained film's.", "bare_work_function_eV": 2.33}, "fit": "3 cells of Ra(110) on 2 of AgI(110), with [1-1-1] along [1-10], in 60.0 Å² and 44 atoms; the film is strained by +2.3% and +2.3% in the plane and −0.3% along its normal", "values": {"electron_barrier_eV": 0.59, "hole_barrier_eV": 1.68, "work_of_separation_J_per_m2": 1.17, "shortest_distance_across_A": 3.26, "interface_dipole_eV": -2.18}, "standard_errors": {}, "definitions": {"electron_barrier_eV": "The substrate's conduction edge less the Fermi level.", "hole_barrier_eV": "The Fermi level less the substrate's valence edge.", "work_of_separation_J_per_m2": "The energy to part the interface into two relaxed slabs, with the film still strained.", "shortest_distance_across_A": "The shortest distance between an atom of the substrate and one of the film.", "interface_dipole_eV": "How far joining raises the film's levels against the substrate's, from where a common vacuum level puts them."}, "search": ["the learned potential PET-MAD, with D3's dispersion, relaxed 32 placings, and has a work of separation of 1.21 J/m² for this one", "AgI ends, before relaxing and in one cell of its face, in AgI, AgI at 2.3 Å"], "other_endings": [], "bonding": "shortest distance across 3.26 Å (Ra–Ag, the film's atom first); contacts within 1.17 times their covalent radii and 0.7 Å of both atoms' shortest: Ra–Ag 11.7 per nm² at 3.26–3.42 Å, Ra–I 10.0 per nm² at 3.49–3.86 Å", "structure": {"cell_A": [[4.605, 0.0, 0.0], [0.0, 13.025, 0.0], [0.0, 0.0, 43.2]], "symbols": "Ag I Ag I Ag I Ag I Ag I Ag I Ag I Ag I Ag I Ag I Ag I Ag I Ag I Ag I Ag I Ag I Ra Ra Ra Ra Ra Ra Ra Ra Ra Ra Ra Ra", "substrate_atoms": 32, "positions_from_the_learned_potential_A": [[1.87, 2.56, 8.05], [4.21, 1.72, 6.72], [0.27, 0.2, 8.95], [2.48, 5.03, 9.23], [2.3, 3.26, 11.43], [0.0, 1.63, 11.43], [0.0, 0.0, 13.73], [2.3, 4.88, 13.73], [2.3, 3.26, 16.03], [0.0, 1.63, 16.03], [0.0, 0.0, 18.34], [2.3, 4.88, 18.34], [2.5, 3.16, 20.45], [0.18, 1.67, 20.58], [0.15, 1.08, 23.43], [2.36, 5.05, 22.64], [1.87, 9.07, 8.05], [4.21, 8.23, 6.72], [0.27, 6.71, 8.95], [2.48, 11.54, 9.23], [2.3, 9.77, 11.43], [0.0, 8.14, 11.43], [0.0, 6.51, 13.73], [2.3, 11.4, 13.73], [2.3, 9.77, 16.03], [0.0, 8.14, 16.03], [0.0, 6.51, 18.34], [2.3, 11.4, 18.34], [2.32, 9.76, 20.78], [0.02, 8.1, 20.78], [2.38, 9.26, 23.73], [2.47, 12.07, 22.48], [3.29, 0.01, 36.48], [1.78, 2.2, 32.58], [3.08, 0.02, 29.05], [2.44, 2.61, 25.15], [1.75, 8.69, 36.48], [0.24, 10.88, 32.58], [2.14, 8.65, 28.62], [0.15, 11.3, 25.22], [0.22, 4.35, 36.48], [3.31, 6.54, 32.58], [0.16, 4.42, 28.89], [0.06, 6.95, 24.47]], "relaxed_positions_A": [[1.87, 2.56, 8.05], [4.21, 1.72, 6.72], [0.27, 0.2, 8.95], [2.48, 5.03, 9.23], [2.3, 3.26, 11.43], [0.0, 1.63, 11.43], [0.0, 0.0, 13.73], [2.3, 4.88, 13.73], [2.3, 3.26, 16.03], [0.0, 1.63, 16.03], [0.0, 0.0, 18.34], [2.3, 4.88, 18.34], [2.5, 3.11, 20.44], [0.17, 1.62, 20.58], [-0.1, 1.32, 23.51], [2.32, 4.76, 22.76], [1.87, 9.07, 8.05], [4.21, 8.23, 6.72], [0.27, 6.71, 8.95], [2.48, 11.54, 9.23], [2.3, 9.77, 11.43], [0.0, 8.14, 11.43], [0.0, 6.51, 13.73], [2.3, 11.4, 13.73], [2.3, 9.77, 16.03], [0.0, 8.14, 16.03], [0.0, 6.51, 18.34], [2.3, 11.4, 18.34], [2.3, 9.69, 20.78], [0.01, 8.04, 20.85], [2.36, 9.14, 24.01], [2.4, 11.98, 22.46], [3.55, 0.25, 36.38], [2.04, 2.44, 32.49], [3.56, 0.12, 28.99], [2.18, 2.52, 25.51], [2.01, 8.94, 36.38], [0.5, 11.12, 32.49], [2.23, 8.74, 28.33], [0.1, 11.38, 25.07], [0.48, 4.59, 36.38], [3.57, 6.78, 32.49], [0.17, 4.61, 28.95], [0.02, 6.73, 24.49]], "largest_force_eV_per_A": 0.072}, "notes_on_the_results": {"warnings": ["The joined cell has rearranged, moving an atom of Ag in AgI by 3.7 Å and an atom of Ra in Ra by 1.2 Å, and another search could end elsewhere.", "The crystals have begun to react or mix, and the values include that. These atoms have lost at least half of their shortest bonds to their own crystal, and are bonded to the other: 1 I of AgI (from Ag to Ra) and 1 Ag of AgI (from I to Ra).", "Alone, the slab of AgI has rearranged, moving an atom of Ag by 1.5 Å. Its bare levels are that slab's, and the work is measured against it.", "In the joined cell, through much of the slab of Ra, some distances between neighbours have changed by about 0.3 Å beyond any strain, so it may no longer have the structure that is named."]}, "run_times": ["structure search with the learned potential PET-MAD and D3 (44 atoms): 113 s on 16 vCPUs (Intel Xeon).", "r²SCAN+rVV10 potentials and edges of a bulk crystal in our DFT code (2 atoms): 6 s on 16 vCPUs (AMD EPYC).", "HSE06 band edges of a bulk crystal in our DFT code (2 atoms): 8 s on 16 vCPUs (AMD EPYC).", "r²SCAN+rVV10 relaxation of a slab in our DFT code, 2 runs (12 to 44 atoms): 46 to 496 s each on 16 vCPUs (AMD EPYC).", "r²SCAN+rVV10 single point of a slab in our DFT code, 2 runs (12 to 44 atoms): 48 to 824 s each on 16 vCPUs (AMD EPYC).", "r²SCAN+rVV10 relaxation of a slab in our DFT code (32 atoms): 32 s on 16 vCPUs (AMD EPYC).", "r²SCAN+rVV10 single point of a slab in our DFT code (32 atoms): 49 s on 16 vCPUs (AMD EPYC)."]}